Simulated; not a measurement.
{"property": "local vibrational modes of a defect", "host": "silicon", "formula": "Si", "defect": "S on a site of Si paired with an interstitial O", "symbol": "S_Si–O_i", "charge": "0", "space_group_of_the_host": "Fd-3m", "series": ["Local modes of an interstitial O paired with another defect, in silicon", "Local modes of S_Si–O_i in silicon, by charge", "Local modes of S_Si–O_i(0) across hosts"], "method": "Every value is calculated by DFT, and not measured, in the plane-wave PAW program VASP 6.6.1, and is in the meta-GGA r²SCAN unless it's under another method's name. The cell has 216 sites, on the lattice of r²SCAN in our DFT code, with one mean-value k-point, a cutoff of 500 eV and the PAW files O_GW_new, S_GW and Si. Each run began with a rough one in PBEsol. The form and spin that it starts from were the lowest at this charge in HSE06, in a search of many sites, shapes and spins in our DFT code, on an earlier build, in which this charge is stable for some Fermi levels. That leaves out states whose carrier spreads into the host's bands. Such a search misses a lower form in about 4% of cases. r²SCAN relaxed that start, and moved each light atom (O#2 and S#1) by ±0.02 Å along three axes. The other force constants began as the perfect supercell's in r²SCAN, with guessed springs for new bonds. Those that a local mode needs were then calculated, by further moves along it, until at least 95% of it lay along calculated moves. That analysis is by our own code. To compare methods, r²SCAN, the screened hybrid HSE06 and the GGAs PBEsol and RPBE were each set to relax the defect in a cell of 64 sites with one k-point, and to move it there along the highest of those modes, up to three (only the highest of a degenerate set), allowing for a small change in their shape. All keep that one lattice. Each method's own would change its values. There is no dispersion term, spin–orbit coupling, temperature or zero-point expansion of the lattice.", "lab_check": "For modes of heavier atoms, r²SCAN passed a check against 45 measured lines in semiconductors, with none in an oxide. It found no mode for one. Its harmonic values of the rest were 2.0% off on average and 9% at worst, and its changes between defects in one host were 8% off, with the right sign in 269 of the 270 that were over 3%. HSE06 was about 2% off, and PBEsol and RPBE 3 to 4% too low. Over both H and heavier atoms, 45 isotope shifts were 4.6% off. Most of the measured lines were read in abstracts, reviews and tables, and no mode in a gap of the host's bands was among them.", "known_error": "In four defects in silicon, a 2×2×2 k-mesh changed the local modes in this cell by at most 1.3%. But it changed the two of H beside Pt by 6% and 25%, and H beside Ag didn't converge on it, so a defect with a deep level and a soft bond can be much further off. Harder PAW files at 950 eV changed 115 defects' modes by 0.5% on average and 7% at most. Moving every atom changed three defects' by at most 0.2%. A mode near a band's edge can count as local in one cell and not in another, and one can be missed if it's weakly localised, above all in a gap, or if it lies mostly on a displaced neighbour. Under 1,000 cm⁻¹ HSE06's values, which come from its forces, are now and then rough. ", "definitions": "A local mode here lies outside the perfect crystal's phonon bands (over 1% above their top, or in a gap and 2.5% clear of them), and has at least 30% of its kinetic energy on the light atoms and their neighbours. The defect's other atoms may have modes of their own, which are given apart, and only where they were calculated and lie over 2% above the bands. The point group is that of the atoms within about 3 Å of the defect, to 0.05 Å. Modes that it makes degenerate are given as one, at their mean, since the cell's shape and its k-points can split them, and can lower the point group too. Wavenumbers are harmonic unless they're called anharmonic, and are for each element's commonest isotope. Whether a mode shows in infrared absorption or Raman scattering isn't calculated. A light atom's force constants and own wavenumbers are with every other atom held, along its three principal axes, and aren't lines of a spectrum. Its quartiles are those of the wavenumbers among which its kinetic energy along that axis is shared once all atoms move. Inside the host's bands these are rough, since they rest mostly on the perfect crystal's force constants, and are no sharp lines. A small v is a vacancy.", "notes": ["PBEsol has no value for a mode that may mix strongly with others in that method, or that it found unstable."], "structure_in_r²SCAN": {"shape": "One S lies between the sites, with 3 Si at 2.20 to 2.64 Å and 1 O at 2.65 Å. One O lies between the sites, with 2 Si at 1.65 to 1.70 Å. A 4-fold site of Si is empty, 1.27 Å from the S and 1.47 Å from the O. Those two atoms are 2.65 Å apart.", "point_group": "Cs", "atoms_Å": {"S#1": "0.000 0.000 0.000", "O#2": "0.607 -0.600 -2.504", "Si#3": "1.766 -1.760 -2.694", "Si#4": "-0.593 0.598 -2.507", "Si#5": "-0.911 -1.927 0.535", "Si#6": "1.928 0.911 0.540"}, "largest_force_left_eV/Å": 0.009}, "electrons_in_r²SCAN": {"net_spin_μB": 0, "least_gap_within_one_spin_at_the_k_point_eV": 1.08, "energies_of_other_net_spins_above_it_unrelaxed_with_64_sites_and_one_k_point_eV": {"2 μB": 1.24}}, "top_of_the_host's_phonon_bands_in_r²SCAN": "519 cm⁻¹, from the force constants of a perfect cell of 216 sites.", "local_modes": [{"r²SCAN_wavenumber_cm⁻¹": 926, "degeneracy": 1, "lies": "78% above the host's phonon bands", "motion": "O#2 moves to and fro between Si#3 and Si#4, lengthening one distance as it shortens the other: an asymmetric stretch.", "shares_of_its_kinetic_energy": {"O#2": 0.79, "Si#3": 0.15, "Si#4": 0.06}, "moves_for_a_longest_of_1": {"O#2": "-0.70 0.70 0.11", "Si#3": "0.23 -0.23 -0.05", "Si#4": "0.14 -0.14 0.03"}, "changes_of_bonds_with_those_moves": {"O#2–Si#3": 1.33, "O#2–Si#4": -1.19, "S#1–Si#4": -0.13, "S#1–O#2": -0.46}, "direction_of_O#2's_move": "6° from a ⟨110⟩ direction", "isotopes_in_r²SCAN": [{"change": "¹⁸O in place of ¹⁶O at O#2", "wavenumber_cm⁻¹": 884, "shift_cm⁻¹": -41.4}, {"change": "³⁰Si in place of ²⁸Si at Si#3", "wavenumber_cm⁻¹": 921, "shift_cm⁻¹": -4.6}], "by_method_with_64_sites_and_one_k_point_cm⁻¹": {"r²SCAN": 934, "HSE06": 940, "PBEsol": 913, "RPBE": 895}, "methods'_range_as_%_of_their_mean": 4.9}, {"r²SCAN_wavenumber_cm⁻¹": 533, "degeneracy": 1, "lies": "3% above the host's phonon bands", "motion": "It's mostly a motion of other atoms, with under a tenth of its kinetic energy on O#2 and S#1.", "shares_of_its_kinetic_energy": {"Si#4": 0.4, "Si#3": 0.36, "O#2": 0.02}, "moves_for_a_longest_of_1": {"O#2": "0.15 -0.16 0.23", "Si#3": "0.67 -0.64 -0.18", "Si#4": "-0.69 0.72 -0.03", "Si#5": "0.07 -0.14 0.05", "Si#6": "0.11 -0.05 0.04"}, "changes_of_bonds_with_those_moves": {"O#2–Si#3": 0.75, "O#2–Si#4": 1.22, "S#1–Si#5": 0.13, "S#1–Si#4": 0.3, "S#1–O#2": -0.18}, "isotopes_in_r²SCAN": [{"change": "¹⁸O in place of ¹⁶O at O#2", "wavenumber_cm⁻¹": 532, "shift_cm⁻¹": -0.7}], "by_method_with_64_sites_and_one_k_point_cm⁻¹": {"r²SCAN": 534, "HSE06": 542, "RPBE": 518}, "methods'_range_as_%_of_their_mean": 4.5}], "light_atoms_in_r²SCAN": [{"atom": "O#2", "neighbours_Å": {"Si#3": 1.65, "Si#4": 1.695}, "angle_between_them_°": 173, "principal_axes": [{"axis": "-0.70 0.70 0.11", "force_constant_eV/Å²": 40.4, "own_wavenumber_cm⁻¹": 829, "quartiles_cm⁻¹": [930, 930, 930]}, {"axis": "0.07 -0.09 0.99", "force_constant_eV/Å²": 5.3, "own_wavenumber_cm⁻¹": 300, "quartiles_cm⁻¹": [150, 330, 360]}, {"axis": "0.71 0.71 0.02", "force_constant_eV/Å²": 1.98, "own_wavenumber_cm⁻¹": 184, "quartiles_cm⁻¹": [100, 160, 210]}]}, {"atom": "S#1", "neighbours_Å": {"Si#5": 2.198, "Si#6": 2.2, "Si#4": 2.644, "O#2": 2.646}, "principal_axes": [{"axis": "-0.70 -0.71 0.00", "force_constant_eV/Å²": 15.3, "own_wavenumber_cm⁻¹": 360, "quartiles_cm⁻¹": [180, 370, 450]}, {"axis": "0.07 -0.07 1.00", "force_constant_eV/Å²": 6.54, "own_wavenumber_cm⁻¹": 236, "quartiles_cm⁻¹": [70, 150, 330]}, {"axis": "-0.71 0.70 0.10", "force_constant_eV/Å²": 5.09, "own_wavenumber_cm⁻¹": 208, "quartiles_cm⁻¹": [130, 170, 230]}]}], "bonds_by_method_with_64_sites_and_one_k_point_Å": {"mean from O#2 to Si#3 and Si#4": {"r²SCAN": 1.671, "HSE06": 1.669, "PBEsol": 1.68, "RPBE": 1.688}, "mean from S#1 to Si#5 and Si#6": {"r²SCAN": 2.214, "HSE06": 2.214, "PBEsol": 2.238, "RPBE": 2.236}}, "host_crystal": {"primitive_cell_Å": ["0.0000 2.7221 -2.7221", "-2.7221 -2.7221 0.0000", "0.0000 2.7221 2.7221"], "supercell_matrices": {"216 sites": [[-3, -6, -3], [-3, 0, 3], [-3, 0, -3]], "64 sites": [[-2, -4, -2], [-2, 0, 2], [-2, 0, -2]]}}, "run_times": ["r²SCAN relaxation, force constants and local modes, in VASP, in the main cell (217 atoms): 7,027 s on 32 vCPUs (Intel Xeon).", "r²SCAN relaxation and displacements, in VASP, in the small cell (65 atoms): 452 s on 16 vCPUs (Intel Xeon).", "HSE06 relaxation and displacements, in VASP, in the small cell (65 atoms): 907 s on 16 vCPUs (AMD EPYC).", "PBEsol relaxation and displacements, in VASP, in the small cell (65 atoms): 189 s on 16 vCPUs (AMD EPYC).", "RPBE relaxation and displacements, in VASP, in the small cell (65 atoms): 365 s on 16 vCPUs (AMD EPYC).", "r²SCAN single point at another spin, in VASP, in the small cell (65 atoms): 108 s on 16 vCPUs (AMD EPYC)."]}